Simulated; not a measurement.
{"material": "amorphous La₆₀Si₃₅Y₅ oxide", "family": "silicate, aluminate and oxynitride glasses", "design": {"Al": 0, "Mg": 0, "Sr": 0, "La": 60, "Y": 5, "Sc": 0, "Ta": 0, "Ti": 0, "nitrogen": 0}, "nominal_atomic_percent": {"La": 22.43, "Si": 13.08, "Y": 1.87, "O": 62.62}, "method": "One small cell of this glass, which a learned potential quenched from the melt. r²SCAN in the DFT code relaxed the atoms without spin, in a cell whose volume the potential had set, and HSE06 was run on the result. A gap lies between a cell's highest filled and lowest empty levels at Γ, so tail and defect states count. The formation energy is from the elements' crystals and O₂ and N₂ molecules, with no correction. The quench is many orders of magnitude faster than any real melt's, and the glass has no hydrogen or pores, so a deposited film may be denser or lighter. This composition may crystallise or unmix when it is really melted.", "check_against_measurements": "None of these values has been checked against measurements.", "atoms_in_the_cell": {"La": 19, "O": 52, "Si": 11, "Y": 1}, "shows_crystalline_order": false, "formation_energy_ev_per_atom": -3.476, "r2scan_gap_ev": 4.339, "hse06_gap_ev": 5.426, "relaxation": {"converged": true, "steps": 5, "energy_change_ev": -0.108, "largest_force_left_ev_per_angstrom": 0.042}, "structure_from_the_learned_potential": {"cubic_cell_side_angstrom": 10.792, "positions_angstrom": {"La": [[6.791, 4.162, 8.428], [4.801, 1.992, 5.684], [4.805, 9.816, 1.992], [0.476, 10.139, 9.599], [1.144, 4.309, 3.421], [1.94, 2.872, 10.256], [8.2, 4.284, 4.481], [0.172, 2.055, 6.389], [6.757, 7.876, 9.951], [3.177, 7.319, 9.953], [8.339, 8.504, 3.712], [4.472, 0.178, 9.254], [6.879, 2.338, 1.153], [10.358, 6.265, 9.574], [10.572, 0.956, 2.651], [7.641, 0.576, 8.317], [4.318, 6.548, 3.22], [0.884, 7.1, 5.772], [5.433, 8.978, 6.028]], "O": [[8.468, 0.675, 1.438], [6.154, 4.778, 6.066], [1.697, 10.032, 2.852], [6.214, 9.461, 8.184], [8.464, 4.018, 1.92], [1.481, 1.039, 4.679], [6.704, 0.183, 5.729], [9.962, 9.446, 1.612], [1.733, 5.79, 8.104], [3.637, 3.267, 4.034], [2.545, 8.895, 8.142], [6.327, 0.696, 10.363], [8.165, 6.263, 2.993], [10.068, 7.733, 7.532], [6.968, 2.208, 4.106], [10.206, 3.01, 4.101], [10.637, 1.848, 0.302], [10.539, 8.023, 4.082], [5.708, 8.408, 3.675], [10.554, 5.766, 1.779], [8.78, 9.747, 10.031], [0.962, 7.879, 10.574], [3.121, 4.942, 10.674], [9.319, 5.815, 5.936], [3.702, 0.125, 6.915], [4.681, 9.012, 10.508], [5.856, 2.112, 7.769], [2.208, 9.354, 5.473], [3.248, 7.923, 1.811], [4.668, 1.592, 1.988], [8.46, 6.219, 0.249], [8.094, 6.316, 8.281], [9.981, 1.413, 8.648], [7.289, 9.072, 1.352], [5.498, 3.735, 10.312], [1.238, 4.508, 5.853], [4.65, 4.209, 1.917], [3.734, 4.463, 6.81], [10.58, 3.916, 9.558], [2.008, 6.391, 3.708], [2.346, 0.613, 10.098], [3.958, 10.761, 4.186], [0.974, 10.78, 7.333], [8.188, 2.782, 9.866], [8.521, 2.021, 6.226], [2.283, 2.827, 1.877], [5.297, 6.291, 0.423], [1.921, 3.004, 7.856], [4.332, 6.789, 5.651], [5.217, 6.22, 8.153], [7.727, 7.959, 6.051], [8.929, 0.21, 4.257]], "Si": [[7.829, 1.131, 5.013], [4.878, 5.65, 6.659], [9.789, 2.518, 9.856], [3.805, 2.844, 2.488], [4.67, 4.82, 0.357], [2.355, 10.532, 4.245], [2.138, 4.482, 7.22], [8.575, 9.957, 0.857], [8.903, 5.577, 1.685], [8.717, 6.991, 6.911], [2.338, 10.02, 7.0]], "Y": [[0.981, 7.933, 2.194]]}}, "structure_relaxed_by_dft": {"cubic_cell_side_angstrom": 10.792, "positions_angstrom": {"La": [[6.791, 4.149, 8.422], [4.809, 2.013, 5.695], [4.804, 9.805, 1.955], [0.486, 10.121, 9.561], [1.168, 4.308, 3.423], [1.904, 2.87, 10.27], [8.199, 4.306, 4.462], [0.157, 2.068, 6.371], [6.762, 7.878, 9.942], [3.188, 7.297, 9.931], [8.356, 8.522, 3.74], [4.464, 0.187, 9.262], [6.876, 2.318, 1.141], [10.357, 6.273, 9.569], [10.556, 0.933, 2.66], [7.636, 0.557, 8.336], [4.353, 6.535, 3.206], [0.929, 7.116, 5.794], [5.432, 8.985, 6.022]], "O": [[8.447, 0.635, 1.478], [6.139, 4.756, 6.07], [1.688, 10.052, 2.849], [6.213, 9.463, 8.187], [8.409, 4.053, 1.919], [1.495, 1.068, 4.666], [6.711, 0.206, 5.752], [9.932, 9.404, 1.656], [1.734, 5.775, 8.093], [3.664, 3.26, 4.022], [2.547, 8.887, 8.095], [6.332, 0.668, 10.381], [8.181, 6.302, 2.996], [10.08, 7.757, 7.524], [6.988, 2.197, 4.09], [10.198, 3.007, 4.096], [10.598, 1.876, 0.342], [10.55, 8.012, 4.114], [5.678, 8.424, 3.668], [10.551, 5.764, 1.799], [8.782, 9.726, 10.055], [0.981, 7.898, 10.571], [3.125, 4.935, 10.663], [9.332, 5.803, 5.96], [3.703, 0.143, 6.915], [4.679, 8.99, 10.469], [5.846, 2.095, 7.789], [2.222, 9.367, 5.444], [3.275, 7.941, 1.818], [4.659, 1.59, 1.941], [8.477, 6.251, 0.251], [8.103, 6.341, 8.291], [10.018, 1.398, 8.668], [7.274, 9.047, 1.351], [5.501, 3.732, 10.31], [1.236, 4.487, 5.854], [4.649, 4.216, 1.91], [3.732, 4.448, 6.805], [10.542, 3.904, 9.551], [2.018, 6.414, 3.692], [2.298, 0.606, 10.111], [3.964, 10.787, 4.157], [0.972, 10.781, 7.296], [8.175, 2.732, 9.847], [8.502, 2.077, 6.246], [2.287, 2.842, 1.874], [5.286, 6.298, 0.424], [1.922, 2.993, 7.865], [4.339, 6.795, 5.658], [5.197, 6.197, 8.148], [7.719, 7.935, 6.053], [8.965, 0.231, 4.33]], "Si": [[7.838, 1.155, 5.04], [4.868, 5.639, 6.651], [9.775, 2.501, 9.861], [3.808, 2.841, 2.473], [4.668, 4.82, 0.351], [2.367, 10.561, 4.226], [2.137, 4.464, 7.217], [8.565, 9.925, 0.878], [8.899, 5.598, 1.686], [8.733, 6.995, 6.915], [2.348, 10.031, 6.969]], "Y": [[0.989, 7.924, 2.214]]}}, "run_times": ["a learned potential's quench at 7 K/ps in LAMMPS, 4 melts to a run, 4 runs (396 to 401 atoms): 2,825 to 4,601 s each on 4 vCPUs (AMD EPYC).", "a learned potential's quench of 6 small cells in LAMMPS (80 atoms): 291 s on 4 vCPUs (AMD EPYC).", "r²SCAN relaxation, 6 runs (78 to 83 atoms): 31 to 263 s each on 16 vCPUs (AMD EPYC, Intel Xeon).", "r²SCAN single point, 6 runs (78 to 83 atoms): 7 to 16 s each on 16 vCPUs (AMD EPYC).", "HSE06 single point, 6 runs (78 to 83 atoms): 13 to 52 s each on 16 vCPUs (AMD EPYC, Intel Xeon)."]}